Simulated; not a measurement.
{"subject": "Diffusion of Sb along the coincidence interface of Rh(111) with Al-terminated α-Al2O3(0001)", "series": ["Solutes and the host's own atoms diffusing along the coincidence interface of Rh(111) with Al-terminated α-Al2O3(0001), in which the moving element changes", "Diffusion of Sb along interfaces of Rh (fcc), in which the liner or cap changes"], "method": "Plane-wave PAW r²SCAN, at a cutoff of 540 eV, with no spin–orbit coupling, zero-point energy, tunnelling or entropy. The periodic cell has 164 sites and one defect, 9.3 Å from its images. Its size is fixed, as are the atoms at its second interface, 15.2 Å away through the Rh and 9.7 Å on the other side. The perfect crystal's cell has 108 sites, and meshes that are about as dense. A learned potential proposed the defect's forms and the hops between them, some of several atoms at once, from 4.5 Å into the Rh, where heights are negative, to 1.0 Å beyond the interface. The guest wasn't tried on the sites of the Al2O3 or inside that, where it may lie lower. An optimiser of ours then relaxed on r²SCAN's forces the forms that might be lowest, and the forms and saddles of the lowest routes, aiming at 0.03 eV/Å, on 6 k-points and with a Gaussian smearing of 0.25 eV. Those runs had no spin. It passed by those of the host's hops that the potential, corrected by the case's DFT results, put about 0.3 eV or more under their route's top. Hops in which atoms pass from site to site in a ring round the cell were left out. Each relaxed hop was traced from end to end, in steps that move no atom by more than about 1 Å, so a short one may have no points but its ends and its top. No frequencies were calculated. Each energy is a single point on 33 k-points, with a search for lower electronic states, extrapolated from a smearing of 0.15 eV. There the program solves a few k-points and interpolates to the rest, and the search's trials take a coarser mesh. The other methods are such single points on r²SCAN's deciding structures, on 33 k-points, scaled to their own volume of Rh: PBEsol (510 eV, lengths × 0.9943) and RPBE (510 eV, lengths × 1.0142). Lengths, charges and moments are r²SCAN's. A route is a chain of hops that carries Sb on without end, at least partly along the named direction, and its migration barrier is its highest point over that defect's lowest form. A guest and its vacancy or extra atom travel together, within about half the cell's width, so routes on which they part are left out. Each activation energy counts from the lowest state in its own cell, so where the interface binds the mover it can have a higher one than the crystal and still carry more. An activation energy adds the cost of forming that defect from the lowest state of Sb in the same cell, with the host's atoms taken from or given to the perfect crystal.", "known_errors": "In random cases without a gap, a second search, twice as hard and on another potential, changed the easiest direction's value by 0.03 eV on average (2% of the mean value), and by over 0.1 eV in 4 of 32, and the other direction's by 0.02 eV on average (1% of the mean value), and by over 0.1 eV in 3 of 32. In tests, mostly of metals' grain boundaries, a new search in a cell of about twice the area changed the easiest direction's value by 0.15 eV on average (8% of the mean value), and by over 0.1 eV in 7 of 12, and the other direction's by 0.13 eV on average (6% of the mean value), and by over 0.1 eV in 3 of 11. One ordered boundary or interface at 0 K isn't a real one, which is more disordered and has many routes.", "lab_check": "This sort missed its lab check, of activation energies along wires' interfaces. Differences between liners or caps were off by 0.39 eV, or 128% of their measured size. Real liners and caps are often amorphous, and ours are crystals.", "clean_interface": {"method": "r²SCAN", "surface_cells_of_wire_and_partner": [3, 1], "angle_between_their_shortest_lattice_vectors_deg": 30.0, "wire_strain_percent": 0, "partner_principal_strains_percent": [-2.2, -2.2], "wire_thickness_A": 15.2, "partner_thickness_A": 9.7, "wire_atoms_in_a_full_layer": 12, "wire_atoms_added_at_the_interface": 0, "wires_outer_layers": [{"atoms": 12, "spacing_from_the_partners_first_layer_A": 1.94}], "pairs_across_the_interface": {"Rh-Al": {"shortest_A": 2.54, "within_3.16_A": {"pairs_per_nm2": 16.0, "mean_A": 2.54}}, "Rh-O": {"shortest_A": 2.33, "within_2.5_A": {"pairs_per_nm2": 16.0, "mean_A": 2.33}}}, "work_of_separation_J_m2": 1.43, "work_of_parting_one_layer_within_the_wire_J_m2": 4.7, "found_by": "learned potentials' searches over translations and the number of the wire's atoms, with the lowest forms relaxed in r²SCAN. The orientation and termination were chosen, and the interface was kept sharp.", "works_between_the_materials": "They're of this form in a slab with the oxide's far face bare, since a second interface raises them."}, "in_the_perfect_crystal": [{"defect": "Sb on a site", "searched": {"PET-MAD": {"starts": 5, "forms": 1}, "r²SCAN": {"forms": 1}}, "forms": [{"form": "A", "Sb": {"neighbours_A": {"Rh": [2.73, 2.73, 2.73, 2.73, 2.73, 2.73, 2.73, 2.73, 2.73, 2.73, 2.73, 2.73]}, "next_atom_beyond_those_A": 3.8, "Voronoi_volume_A3": 14.3, "from_the_nearest_Rh_site_A": 0.0, "Bader_charge_e": 0.73}, "over_the_lowest_form_eV": {"r²SCAN": 0.0}}], "lowest_form_over_the_lowest_state_of_Sb_here_eV": {"r²SCAN": 0.0, "PBEsol": 0.0, "RPBE": 0.0}}, {"defect": "Sb in place of Rh, with one Rh vacancy", "searched": {"PET-MAD": {"starts": 20, "forms": 4, "paths": 9}, "r²SCAN": {"forms": 2, "paths": 3, "further_tops_looked_at": 1}}, "forms": [{"form": "A", "Sb": {"neighbours_A": {"Rh": [2.66, 2.66, 2.66, 2.66, 2.73, 2.73, 2.79, 2.79, 2.79, 2.79, 2.83]}, "next_atom_beyond_those_A": 3.68, "Voronoi_volume_A3": 15.6, "from_the_nearest_Rh_site_A": 0.14, "Bader_charge_e": 0.69}, "emptiest_Rh_site_before_it_was_emptied": {"neighbours_A": {"Rh": [2.69, 2.69, 2.69, 2.69, 2.69, 2.69, 2.69, 2.69, 2.69, 2.69, 2.69, 2.69]}, "next_atom_beyond_those_A": 3.8, "Voronoi_volume_A3": 13.7}, "nearest_atom_to_that_site_now_A": 2.55, "Sb_to_that_A": 2.55, "over_the_lowest_form_eV": {"r²SCAN": 0.0}}, {"form": "B", "Sb": {"neighbours_A": {"Rh": [2.72, 2.72, 2.72, 2.72, 2.72, 2.73, 2.73, 2.73, 2.73, 2.73, 2.75, 2.75]}, "next_atom_beyond_those_A": 3.79, "Voronoi_volume_A3": 14.4, "from_the_nearest_Rh_site_A": 0.01, "Bader_charge_e": 0.71}, "emptiest_Rh_site_before_it_was_emptied": {"neighbours_A": {"Rh": [2.69, 2.69, 2.69, 2.69, 2.69, 2.69, 2.69, 2.69, 2.69, 2.69, 2.69, 2.69]}, "next_atom_beyond_those_A": 3.8, "Voronoi_volume_A3": 13.7}, "nearest_atom_to_that_site_now_A": 2.61, "Sb_to_that_A": 4.65, "over_the_lowest_form_eV": {"r²SCAN": 0.41}}], "lowest_form_over_the_lowest_state_of_Sb_here_eV": {"r²SCAN": 1.39, "PBEsol": 1.6, "RPBE": 1.3}, "main_hops": [{"hop": 1, "between_forms": ["A", "A"], "atoms_that_move_A": [["Sb", 2.41]], "Sb_at_the_top": {"neighbours_A": {"Rh": [2.47, 2.47, 2.47, 2.47]}, "next_atom_beyond_those_A": 2.98, "Voronoi_volume_A3": 17.7, "Bader_charge_e": 0.8}, "top_over_its_two_ends_eV": {"r²SCAN": [0.91, 0.91]}, "top_over_the_lowest_form_eV": {"r²SCAN": 0.91}}, {"hop": 2, "between_forms": ["A", "B"], "atoms_that_move_A": [["Rh", 2.58]], "Rh_at_the_top": {"neighbours_A": {"Rh": [2.45, 2.46, 2.47, 2.49, 2.85, 2.89, 2.93, 2.97]}, "next_atom_beyond_those_A": 3.44, "Voronoi_volume_A3": 17.2, "Bader_charge_e": 0.07}, "top_over_its_two_ends_eV": {"r²SCAN": [1.96, 1.56]}, "top_over_the_lowest_form_eV": {"r²SCAN": 1.96}}], "lowest_route_in_any_direction": {"hops_in_a_repeat": 7, "repeat_A": 2.69, "highest_hop": 2, "migration_barrier_eV": {"r²SCAN": 1.96, "PBEsol": 2.1, "RPBE": 1.81}}}, {"defect": "Sb as an interstitial, or on a site beside an interstitial Rh atom", "not_calculated": "The learned potential put this defect's forms, and any routes that it found, over 1 eV above another's."}], "at_the_interface": [{"defect": "Sb on a site", "searched": {"PET-MAD": {"starts": 20, "forms": 5}, "r²SCAN": {"forms": 1}}, "forms": [{"form": "A", "Sb": {"height_A": -0.87, "neighbours_A": {"O": [2.26], "Rh": [2.65, 2.66, 2.69, 2.7, 2.73, 2.73, 2.78, 2.81, 2.81]}, "next_atom_beyond_those_A": 3.34, "Voronoi_volume_A3": 14.5, "from_the_nearest_Rh_site_A": 0.13, "Bader_charge_e": 0.9, "moment_muB": -0.0}, "host_atoms_well_off_their_sites": 1, "over_the_lowest_form_eV": {"r²SCAN": 0.0}}]}, {"defect": "Sb in place of Rh, with one Rh vacancy", "searched": {"PET-MAD": {"starts": 82, "forms": 60, "paths": 155}, "r²SCAN": {"forms": 9, "paths": 7, "further_tops_looked_at": 3}}, "forms": [{"form": "A", "Sb": {"height_A": -0.86, "neighbours_A": {"O": [2.26], "Rh": [2.6, 2.62, 2.72, 2.75, 2.77, 2.77, 2.78, 2.86]}, "next_atom_beyond_those_A": 3.33, "Voronoi_volume_A3": 15.6, "from_the_nearest_Rh_site_A": 0.2, "Bader_charge_e": 0.88, "moment_muB": -0.0}, "emptiest_Rh_site_before_it_was_emptied": {"height_A": -0.97, "neighbours_A": {"O": [2.33], "Al": [2.54], "Rh": [2.61, 2.61, 2.62, 2.62, 2.66, 2.67, 2.71, 2.84, 2.84]}, "next_atom_beyond_those_A": 3.47, "Voronoi_volume_A3": 13.5}, "nearest_atom_to_that_site_now_A": 2.32, "Sb_to_that_A": 2.46, "host_atoms_well_off_their_sites": 1, "over_the_lowest_form_eV": {"r²SCAN": 0.0}}, {"form": "B", "Sb": {"height_A": -0.88, "neighbours_A": {"O": [2.28], "Rh": [2.6, 2.63, 2.71, 2.75, 2.76, 2.76, 2.78, 2.85]}, "next_atom_beyond_those_A": 3.35, "Voronoi_volume_A3": 15.6, "from_the_nearest_Rh_site_A": 0.18, "Bader_charge_e": 0.87, "moment_muB": -0.0}, "emptiest_Rh_site_before_it_was_emptied": {"height_A": -0.97, "neighbours_A": {"O": [2.33], "Al": [2.54], "Rh": [2.61, 2.61, 2.62, 2.62, 2.66, 2.67, 2.71, 2.84, 2.84]}, "next_atom_beyond_those_A": 3.47, "Voronoi_volume_A3": 13.5}, "nearest_atom_to_that_site_now_A": 2.32, "Sb_to_that_A": 2.49, "host_atoms_well_off_their_sites": 1, "over_the_lowest_form_eV": {"r²SCAN": 0.02}}, {"form": "C", "Sb": {"height_A": -0.88, "neighbours_A": {"O": [2.28], "Rh": [2.59, 2.65, 2.68, 2.74, 2.74, 2.75, 2.8, 2.82]}, "next_atom_beyond_those_A": 3.31, "Voronoi_volume_A3": 15.5, "from_the_nearest_Rh_site_A": 0.17, "Bader_charge_e": 0.88, "moment_muB": -0.0}, "emptiest_Rh_site_before_it_was_emptied": {"height_A": -0.97, "neighbours_A": {"O": [2.33], "Al": [2.54], "Rh": [2.61, 2.61, 2.62, 2.62, 2.66, 2.67, 2.71, 2.84, 2.84]}, "next_atom_beyond_those_A": 3.47, "Voronoi_volume_A3": 13.5}, "nearest_atom_to_that_site_now_A": 2.39, "Sb_to_that_A": 2.7, "host_atoms_well_off_their_sites": 1, "over_the_lowest_form_eV": {"r²SCAN": 0.67}}, {"form": "D", "Sb": {"height_A": -0.88, "neighbours_A": {"O": [2.28], "Rh": [2.58, 2.65, 2.69, 2.74, 2.74, 2.76, 2.8, 2.82]}, "next_atom_beyond_those_A": 3.32, "Voronoi_volume_A3": 15.6, "from_the_nearest_Rh_site_A": 0.18, "Bader_charge_e": 0.88, "moment_muB": -0.0}, "emptiest_Rh_site_before_it_was_emptied": {"height_A": -0.97, "neighbours_A": {"O": [2.33], "Al": [2.54], "Rh": [2.61, 2.61, 2.62, 2.62, 2.66, 2.67, 2.71, 2.84, 2.84]}, "next_atom_beyond_those_A": 3.47, "Voronoi_volume_A3": 13.5}, "nearest_atom_to_that_site_now_A": 2.39, "Sb_to_that_A": 2.69, "host_atoms_well_off_their_sites": 1, "over_the_lowest_form_eV": {"r²SCAN": 0.67}}], "main_hops": [{"hop": 1, "between_forms": ["C", "B"], "atoms_that_move_A": [["Rh", 2.49]], "Rh_at_the_top": {"height_A": -0.9, "neighbours_A": {"Sb": [2.44], "Rh": [2.47, 2.5], "O": [2.59, 2.66]}, "next_atom_beyond_those_A": 2.92, "Voronoi_volume_A3": 17.1, "Bader_charge_e": 0.11, "moment_muB": 0.67}, "top_over_its_two_ends_eV": {"r²SCAN": [1.21, 1.87]}, "top_over_the_lowest_form_eV": {"r²SCAN": 1.88}}, {"hop": 2, "between_forms": ["D", "C"], "atoms_that_move_A": [["Sb", 2.55]], "Sb_at_the_top": {"height_A": -0.91, "neighbours_A": {"Rh": [2.42, 2.47, 2.51], "O": [2.7, 2.72]}, "next_atom_beyond_those_A": 3.01, "Voronoi_volume_A3": 17.7, "Bader_charge_e": 0.93, "moment_muB": -0.0}, "top_over_its_two_ends_eV": {"r²SCAN": [1.24, 1.24]}, "top_over_the_lowest_form_eV": {"r²SCAN": 1.91}}, {"hop": 3, "between_forms": ["A", "D"], "atoms_that_move_A": [["Rh", 2.5]], "Rh_at_the_top": {"height_A": -0.95, "neighbours_A": {"Sb": [2.44], "Rh": [2.47, 2.47, 2.9, 2.91], "O": [2.65, 2.74]}, "next_atom_beyond_those_A": 3.18, "Voronoi_volume_A3": 17.2, "Bader_charge_e": 0.07, "moment_muB": 0.54}, "top_over_its_two_ends_eV": {"r²SCAN": [1.96, 1.29]}, "top_over_the_lowest_form_eV": {"r²SCAN": 1.96}}], "lowest_route_along_[-101]": {"hops_in_a_repeat": 12, "repeat_A": {"[-101]": 4.03, "[1-21]": 2.33}, "highest_hop": 3, "migration_barrier_eV": {"r²SCAN": 1.96, "PBEsol": 2.11, "RPBE": 1.72}}, "lowest_route_along_[1-21]": {"hops_in_a_repeat": 12, "repeat_A": {"[-101]": 4.03, "[1-21]": 2.33}, "highest_hop": 3, "migration_barrier_eV": {"r²SCAN": 1.96, "PBEsol": 2.11, "RPBE": 1.72}}}, {"defect": "Sb as an interstitial, or on a site beside an interstitial Rh atom", "not_calculated": "The learned potential put this defect's forms, and any routes that it found, over 1 eV above another's."}], "no_result": "These searches give no activation energy along the interface, since its energies there include the clean cell's own gain.", "run_times": ["search for forms and paths on the learned potential PET-MAD, 15 runs (107 to 164 atoms): 2 to 3,250 s each on 8 vCPUs (AMD EPYC, Intel Xeon).", "search for forms and paths on the learned potential PET-MAD, 2 runs (163 to 165 atoms): 1,458 to 9,048 s each on 16 vCPUs (AMD EPYC).", "force constants on the learned potential PET-MAD, from which DFT's optimiser starts, 7 runs (163 to 164 atoms): 52 to 185 s each on 8 vCPUs (AMD EPYC, Intel Xeon).", "r²SCAN relaxations of forms, paths and saddles in the DFT code, 9 runs (163 to 164 atoms): 12 to 147 s each on one H100.", "r²SCAN single point, with a search for lower electronic states, in the DFT code, 13 runs (107 to 164 atoms): 39 to 124 s each on one H100.", "PBEsol stresses of the perfect crystal, for its lattice, in the DFT code (1 atoms): 6 s on 16 vCPUs (AMD EPYC).", "PBEsol single point, with a search for lower electronic states, in the DFT code, 9 runs (107 to 164 atoms): 22 to 32 s each on one H100.", "RPBE stresses of the perfect crystal, for its lattice, in the DFT code (1 atoms): 5 s on 16 vCPUs (AMD EPYC).", "RPBE single point, with a search for lower electronic states, in the DFT code, 9 runs (107 to 164 atoms): 24 to 35 s each on one H100.", "r²SCAN single point, with a search for lower electronic states, in the DFT code, 2 runs (108 to 164 atoms): 37 to 96 s each on one H200.", "PBEsol single point, with a search for lower electronic states, in the DFT code (164 atoms): 34 s on one H200.", "RPBE single point, with a search for lower electronic states, in the DFT code (164 atoms): 40 s on one H200.", "r²SCAN relaxations of forms, paths and saddles in the DFT code, 6 runs (107 to 108 atoms): 324 to 945 s each on 8 vCPUs (AMD EPYC 9755)."]}